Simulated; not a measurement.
{"material": "Imm2 Cu₂GeTe₃(010) on F-43m GaSb(110)", "family": "metals on semiconductors and insulators", "design": {"substrate": "GaSb", "film": "Cu2GeTe3", "fit": 1}, "method": "One abrupt interface between two stoichiometric slabs in vacuum, at 0 K, with the film strained to the substrate. Indices are on the axes of each space group's standard setting. Each crystal was relaxed beforehand in r²SCAN+rVV10 in VASP. The learned potential PET-MAD ranked its faces and endings, and with D3 chose the arrangement, and but for magnetic metals and some other magnets set the film's thinning and inner displacements and each slab's far face, which DFT holds as they are. r²SCAN+rVV10 in our DFT code (PAW, 480 eV, dipole correction) relaxed up to 6 Å on each side of the interface, and the same atoms of each slab alone, for up to three pairs of endings. The values are those of the pair with the highest work of separation less the cost of its two cuts, which is the potential's less what the bare slabs gain in DFT. Band edges are those of the unstrained bulk crystals in HSE06, plus any spin–orbit shift from r²SCAN in VASP, lined up by the atoms' potentials in each slab's middle, and followed to the interface along any field there.", "check_against_measurements": {"summary": "The barriers were compared with published measurements on 249 pairs, whatever face was measured and with a pair's two barriers related by its measured gap, and were 0.45 eV off for electrons and 0.53 for holes (root mean square), with the largest misses on wide gaps. Their differences between two substrates under one metal beat predicting none, though for electrons only narrowly without the gaps of over 5 eV, but those between two metals on one substrate didn't: they were 0.44 eV off against 0.38, though 70% of those measured at 0.2 eV or more had the right sign. The works were compared with those of 62 pairs, mostly from liquid drops on ceramics or glass and then raised by 28% (the median by which the solid metals' calculated surface energies exceed their liquids' measured surface tensions), and were 0.76 J/m² too high on average, most of all on nitrides, SiC and diamond, and their differences were worse than predicting none (1.04 against 0.54 J/m²). The dipole is unchecked. Where two metals' barriers were calculated to differ by 0.65 eV or more, the measured difference was typically a third of that, so a ranking of metals is the calculation's, and may not hold in real contacts. The 25 electron barriers that were calculated at 0.6 eV or less, with 1.5 eV or more for holes, were 0.5 eV too low on average. About a fifth of the library was added after this comparison: most of its magnets, ordered alloys and semimetals, every crystal of over 24 atoms, and those with Pr, Nd or a noble gas. Eleven electron barriers with those metals, seven of them Cr's, were then 0.77 eV off, or 0.43 without Cr on BN, which was 2.2 eV too low. Three more were stopped unfinished.", "properties": {"electron barrier": {"bar": "missed, with an error in a change of substrate of 0.63 eV, against a bar of 0.40 and 1.31 for predicting no change", "least_change_taken_as_resolved": "0.65 eV"}, "hole barrier": {"bar": "missed, with an error in a change of substrate of 0.80 eV, against a bar of 0.40 and 1.71 for predicting no change", "least_change_taken_as_resolved": "0.8 eV"}}, "failed": {"a barrier's change between two metals on one substrate": "an error of 0.44 eV, against a bar of 0.40 and 0.38 for predicting no change", "work of separation": "an error in a change of 1.04 J/m², against a bar of 0.45 and 0.54 for predicting no change"}}, "known_limit": "Against measurements of liquid metals on crystals with a gap, this method's works of separation did worse than predicting no change. They are those of ideal, clean faces, and can be many times the measured ones, above all on diamond, SiC and nitrides. Our DFT code often warns that a k-mesh, which is shifted off Γ, lacks the crystal's symmetry. For 107 bulk crystals with that warning, the HSE06 gaps were within 0.1 eV of VASP's. Its effect on the slabs is untested.", "warnings": ["Nothing tests how far the two crystals would react in time, or whether this interface could be grown. Other faces, endings or oxygen contents can give very different values."], "caution": "Some of these results are doubtful; see the notes after them.", "substrate": {"formula": "GaSb", "space_group": "F-43m", "lattice_lengths_A": [6.11, 6.11, 6.11], "face": "(110)", "cells_in_the_ending": 1, "outer_planes_before_relaxing": "GaSb, GaSb at 2.2 Å", "on_the_relaxed_bare_face": "each element's outermost atom lies at a depth of 0.0 Å for Sb and 0.8 Å for Ga", "hse06_gap_eV": 0.61, "r2scan_rvv10_gap_without_spin_orbit_coupling_eV": 0.49, "spin_orbit_coupling_included": true, "bare_ionisation_energy_eV": 4.56, "bare_electron_affinity_eV": 3.95}, "film": {"formula": "Cu2GeTe3", "space_group": "Imm2", "lattice_lengths_A": [4.28, 12.592, 5.886], "face": "(010)", "cells_in_the_ending": 1, "outer_planes_before_relaxing": "CuTe, GeTe at 2.2 Å", "on_the_relaxed_bare_face": "each element's outermost atom lies at a depth of 0.0 Å for Te, 0.7 Å for Cu and 2.2 Å for Ge", "note": "The lattice lengths are the unstrained crystal's, and the bare levels the strained film's.", "bare_work_function_eV": 4.69}, "fit": "1 cell of Cu₂GeTe₃(010) on 1 of GaSb(110), with [100] along [1-10], in 26.4 Å² and 34 atoms; the film is strained by +3.8% and +0.9% in the plane and −1.8% along its normal", "values": {"electron_barrier_eV": 0.77, "hole_barrier_eV": -0.15, "work_of_separation_J_per_m2": 1.02, "shortest_distance_across_A": 2.53, "interface_dipole_eV": -0.03}, "standard_errors": {"electron_barrier_eV": 0.2, "hole_barrier_eV": 0.2, "interface_dipole_eV": 0.2}, "definitions": {"electron_barrier_eV": "The substrate's conduction edge less the Fermi level.", "hole_barrier_eV": "The Fermi level less the substrate's valence edge.", "work_of_separation_J_per_m2": "The energy to part the interface into two relaxed slabs, with the film still strained.", "shortest_distance_across_A": "The shortest distance between an atom of the substrate and one of the film.", "interface_dipole_eV": "How far joining raises the film's levels against the substrate's, from where a common vacuum level puts them.", "standard_errors": "Rough allowances for tied endings, a field in a slab, charge in r²SCAN's bands or a semimetal's gap on the k-mesh. They aren't statistical, and leave out the method's own error."}, "search": ["the learned potential PET-MAD, with D3's dispersion, relaxed 32 placings, and has a work of separation of 1.07 J/m² for this one", "GaSb ends, before relaxing and in one cell of its face, in GaSb, GaSb at 2.2 Å", "Cu₂GeTe₃ ends, before relaxing and in one cell of its face, in CuTe, GeTe at 2.2 Å"], "other_endings": [], "bonding": "shortest distance across 2.53 Å (Cu–Sb, the film's atom first); contacts within 1.17 times their covalent radii and 0.7 Å of both atoms' shortest: Cu–Sb 3.8 per nm² at 2.53 Å, Te–Ga 3.8 per nm² at 2.74 Å", "structure": {"cell_A": [[4.32, 0.0, 0.0], [0.0, 6.11, 0.0], [0.0, 0.0, 48.0]], "symbols": "Ga Sb Ga Sb Ga Sb Ga Sb Ga Sb Ga Sb Ga Sb Ga Sb Ga Sb Ga Sb Ga Sb Te Cu Ge Te Cu Te Te Cu Ge Te Cu Te", "substrate_atoms": 22, "positions_from_the_learned_potential_A": [[4.31, 0.46, 7.58], [2.15, 1.74, 6.8], [2.16, 3.03, 9.14], [0.0, 4.57, 9.27], [0.0, 0.01, 11.41], [2.16, 1.55, 11.38], [2.16, 3.05, 13.56], [0.0, 4.58, 13.56], [0.0, 0.0, 15.72], [2.16, 1.53, 15.72], [2.16, 3.05, 17.88], [0.0, 4.58, 17.88], [0.0, 0.0, 20.04], [2.16, 1.53, 20.04], [2.16, 3.05, 22.2], [0.0, 4.58, 22.2], [4.32, 6.11, 24.36], [2.16, 1.53, 24.35], [2.15, 3.03, 26.54], [4.31, 4.57, 26.51], [4.31, 0.11, 28.58], [2.15, 1.62, 28.75], [2.14, 1.64, 41.2], [4.3, 0.56, 40.48], [2.14, 2.99, 39.02], [4.3, 4.63, 39.01], [4.31, 0.13, 36.99], [2.15, 1.52, 36.86], [4.31, 4.6, 34.97], [2.15, 3.21, 34.93], [4.31, 0.01, 32.85], [2.15, 1.66, 32.87], [2.15, 3.15, 30.78], [4.31, 4.53, 30.71]], "relaxed_positions_A": [[4.31, 0.46, 7.58], [2.15, 1.74, 6.8], [2.16, 3.03, 9.14], [0.0, 4.57, 9.27], [0.0, 0.01, 11.41], [2.16, 1.55, 11.38], [2.16, 3.05, 13.56], [0.0, 4.58, 13.56], [0.0, 0.0, 15.72], [2.16, 1.53, 15.72], [2.16, 3.05, 17.88], [0.0, 4.58, 17.88], [0.0, 0.0, 20.04], [2.16, 1.53, 20.04], [2.16, 3.05, 22.2], [0.0, 4.58, 22.2], [4.32, 6.11, 24.36], [2.16, 1.53, 24.35], [2.15, 3.03, 26.53], [4.31, 4.56, 26.51], [4.31, 0.12, 28.57], [2.15, 1.62, 28.75], [2.15, 1.64, 41.21], [4.31, 0.56, 40.5], [2.15, 3.0, 39.03], [4.31, 4.64, 39.03], [4.31, 0.13, 37.0], [2.15, 1.53, 36.88], [4.31, 4.61, 34.99], [2.15, 3.22, 34.95], [4.31, -0.01, 32.84], [2.15, 1.69, 32.88], [2.15, 3.15, 30.76], [4.31, 4.52, 30.71]], "largest_force_eV_per_A": 0.064}, "notes_on_the_results": {"warnings": ["The Fermi level has reached r²SCAN's own valence band, whose carriers hold it back, so the barriers are less sure. The edges are read just behind the relaxed atoms.", "A negative barrier's size isn't reliable, since the edges were corrected after the charge had settled, and the k-mesh misses the band's extremum. It means that there is little or no barrier, and that the other is about the gap."]}, "run_times": ["structure search with the learned potential PET-MAD and D3 (34 atoms): 80 s on 16 vCPUs (Intel Xeon).", "r²SCAN+rVV10 potentials and edges of a bulk crystal in our DFT code (2 atoms): 4 s on 16 vCPUs (AMD EPYC).", "HSE06 band edges of a bulk crystal in our DFT code (2 atoms): 8 s on 16 vCPUs (AMD EPYC).", "r²SCAN+rVV10 relaxation of a slab in our DFT code, 3 runs (12 to 34 atoms): 19 to 66 s each on 16 vCPUs (AMD EPYC).", "r²SCAN+rVV10 single point of a slab in our DFT code, 3 runs (12 to 34 atoms): 16 to 89 s each on 16 vCPUs (AMD EPYC)."]}